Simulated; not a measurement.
{"formula": "MgFe5Rh6", "space_group": "Immm", "property": "magnetocrystalline anisotropy and orbital moments", "method": {"name": "r²SCAN with spin–orbit coupling, in the projected form, by second variation, summed by tetrahedra", "program": "dft", "known_error": "On 20 ferromagnetic metals in our tests, given their measured structures and orders, it had the measured easy direction for 16 and the anisotropy constant within a factor of two for 10, but another order can reverse its sign. r²SCAN has no unique form for spins that can tilt. On 60 random magnets with small cells, in the DFT code but with smearing, older PAW data and coarser k-meshes, the spin–orbit part in its multicollinear form, which we trust less, differed from the projected form's by a median of 21%, and had the other sign for 6. In the projected form, second variation came within 10% of self-consistent runs for 56 of the 58 of those that had both."}, "notes": ["The anisotropy field is 2K/M, the magnetic hardness is √(K/μ₀M²), and the bound on the energy product is for a coercivity as large as that field.", "The anisotropy is for 0 K, and includes the dipolar energy. We haven't tested the orbital moments against measurements.", "An element's sites are numbered as they come in the structure.", "The remaining notes are on the crystal's structure and ground state.", "r²SCAN can give a metal moments that are too large, or that the real one lacks, and can choose the wrong order."], "caution": "The crystal's structure or ground state is in some doubt; see the notes after the results.", "structure": {"cell": {"a": 4.257, "b": 6.008, "c": 12.756}, "sites": [["Mg", "2a", 0, 0, 0], ["Fe", "2d", 0.5, 0, 0.5], ["Fe", "4i", 0, 0, 0.3332], ["Fe", "4j", 0.5, 0, 0.1651], ["Rh", "4h", 0, 0.2429, 0.5], ["Rh", "8l", 0, 0.2537, 0.1696]], "relaxed_in": "r²SCAN", "starting_structure": "a guess, made by putting other elements into another crystal's structure, and relaxing or resizing it with learned potentials"}, "values": {"anisotropy_constant_MJ_per_m3": 0.18, "anisotropy_energy_meV_per_magnetic_atom": 0.037, "easy_axis": "c", "hard_axis": "a", "direction_is_clear_of_the_k_point_error": true, "anisotropy_field_T": 0.28, "magnetic_hardness_parameter": 0.3, "bound_on_the_energy_product_kJ_per_m3": 301, "spin_magnetisation_T": 1.61, "orbital_moments_μB": {"spins along c": {"Fe1": 0.062, "Fe2": 0.069, "Fe3": 0.072, "Rh1": 0.056, "Rh2": 0.065}, "spins along b": {"Fe1": 0.066, "Fe2": 0.067, "Fe3": 0.067, "Rh1": 0.061, "Rh2": 0.063}}}, "ground_state": {"method": "r²SCAN", "program": "dft", "energy_above_hull_meV_per_atom": 0, "magnetic_order": "ferromagnetic"}, "notes_on_the_results": {"notes": ["Spin–orbit coupling is added to the collinear state by second variation. In r²SCAN the spin moments within atomic spheres are Mg −0.05, Fe1 3.47, Fe2 3.46, Fe3 3.46, Rh1 0.96, Rh2 1.03 μB. The magnetic atoms are taken to be those of Fe1, Fe2 and Fe3.", "The easiest direction is c. Spins along b cost 0.0372 meV per magnetic atom more, and along a, the hardest, 0.0448. The barrier between the first two is K = 0.183 MJ/m³, to within about 0.034 from the k-points and how they are summed.", "In meV per magnetic atom, the energy along b less that along c is made of +0.0337 from spin–orbit coupling in second variation with smearing, +0.0049 from removing the smearing and −0.0015 from the dipolar fields between the atoms (without a sample's shape). Half the change in each element's spin–orbit energy is Mg +0.0002, Fe +0.0092, Rh +0.0222. That splits what two elements cause together equally between them, and would add up to the first part if second order were exact.", "Orbital moments are means over a site's atoms, projected on orthogonalised (Löwdin) atomic orbitals, in second variation, and positive where parallel to the atom's spin.", "The dipolar part is summed over the spin density of the run without spin–orbit coupling. It leaves out each atom's field on itself, taking an atom to be all the points that lie nearest to it. With touching spheres as the atoms, it would be −0.0014 meV per magnetic atom, in place of −0.0015.", "In its projected form, r²SCAN sees the spin density only along the direction that is being tested, so a tilt of the spins away from that direction has no exchange field.", "The finest k-mesh has 1,944 points. The directions' energies are summed on it by tetrahedra, which have no smearing but converge more slowly with the k-mesh. The density, the spin and orbital moments and the elements' shares have a Gaussian smearing of 0.1 eV. The PAW data and the cutoff, of 561 eV, are the defaults of the DFT code.", "The remaining notes are on the crystal's structure and ground state.", "The ground state leaves out spin–orbit coupling, which is strong on Rh, and can change or remove the moments, and with them the order and any gap."]}, "run_times": {"this_property": ["r²SCAN single point (12 atoms, 243 k-points, spin-polarised): 92 s on 4 vCPUs (Intel Xeon).", "NumPy and SciPy, dipolar sum over the spin density: 16 s on 4 vCPUs (Intel Xeon).", "r²SCAN single point with force-theorem magnetic anisotropy, continued from the converged state (12 atoms, 243 k-points, 1,944-point k-mesh for the non-self-consistent bands, spin-polarised): 16 min on 4 vCPUs (Intel Xeon).", "Together these used 71 vCPU-minutes."]}}